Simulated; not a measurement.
{"property": "energy of slip along a plane", "host": "ZnSe", "host_structure": "zinc-blende", "slip": "slip by 1/6[1 1 -2] on (1 1 1), in the glide set", "condition": "10×10²⁰ free holes per cm³", "series": ["The slip by 1/6[1 1 -2] on (1 1 1), in the glide set in zinc-blende ZnSe, by free carriers"], "definition": "It's the generalised stacking-fault energy: the excess over the perfect crystal, for each unit of area, as the crystal above a plane slips on that below. Its highest value is the unstable fault energy, and isn't a dislocation's Peierls barrier. On the straight path the atoms and the cell relax only along the normal. No atom relaxes along the vector, and the plane keeps its smallest cell, so a lower route may exist. The carriers have a uniform background of opposite charge in place of dopants, in the neutral crystal's lattice. The smearing weakens their binding, and a deep level can draw only on the carriers of this short cell.", "method": "r²SCAN, with plane waves and PAW, in a leaning periodic cell of 14 atoms with no vacuum, and one slip plane in its 23 Å. The learned potential PET-MAD mapped 99 shifts, up to 0.8 Å to either side of the straight path, in the unstrained neutral crystal. It found no route over 4% lower, and r²SCAN's top fell by under 2% when it was shaken and freed sideways. The plane waves faded out smoothly about a cutoff of 450 eV, with Gaussian smearing of 0.1 eV, and energies are taken to zero width. It was relaxed on 9×9×1 (generalised) k-points, and its energy is on 20×20×2 (generalised). The DFT code's search for lower electronic states ran on each final structure, and included magnetic ones. HSE06, PBEsol and LDA repeated the highest points and the end as single points on r²SCAN's structures, at 300, 300 and 300 eV. The structures were scaled by 0.994 for PBEsol and 0.983 for LDA, which brings the pure host to that functional's own volume. HSE06 took the coarser mesh, and its energies add r²SCAN's change from that to the finer one. There is no spin–orbit coupling, and no vibration or temperature. Neighbours are listed out to 2.99 Å, or to 1.22 times the nearest one's distance if that is more.", "known_errors": "The energy of slip hasn't been checked against measurements. Cells half as long again moved six curves' tops by 0.3% on average. A search on a wider grid, with about four times the points, found no lower unbroken path for any of 20 curves drawn at random. The effect of strain or of carriers hasn't been checked against measurements.", "geometry_r2SCAN": {"vector_in_the_printed_cells_ang": [2.003, 1.157, 0.0], "its_length_ang": 2.313, "gap_between_the_atomic_planes_ang": 0.818}, "straight_path": {"highest_energy_mJ_per_m2": {"r2SCAN": 625, "HSE06": 590, "PBEsol": 659, "LDA": 730}, "agreement": "The methods agree on the sign. They span 140, or 22% of their mean size.", "its_share_of_the_vector": 0.5, "steepest_slope_r2SCAN_GPa": 9.33, "curve_r2SCAN": {"share_of_the_vector": [0.1, 0.2, 0.3, 0.4, 0.5, 0.6, 0.7, 0.8, 0.9, 1.0], "energy_mJ_per_m2": [123, 333, 499, 594, 625, 597, 505, 343, 139, 20.0], "restoring_stress_GPa": [8.62, 8.54, 5.65, 2.68, 0.06, -2.55, -5.5, -8.35, -8.38, 0.0], "expansion_along_the_normal_ang": [0.06, 0.16, 0.24, 0.3, 0.32, 0.3, 0.25, 0.17, 0.09, 0.04], "shortest_distance_across_the_plane_ang": ["Se–Zn 2.38", "Se–Zn 2.35", "Se–Zn 2.34", "Se–Zn 2.34", "Se–Zn 2.34", "Se–Zn 2.34", "Se–Zn 2.34", "Se–Zn 2.35", "Se–Zn 2.38", "Se–Zn 2.46"]}, "at_the_highest_point_r2SCAN": {"on_the_coarser_mesh_mJ_per_m2": 619, "nearest_inequivalent_atoms": [{"element": "Se", "height_ang": -3.86, "neighbours_ang": "3 Zn at 2.449, 1 Zn at 2.459", "bader_charge_e": -0.8}, {"element": "Zn", "height_ang": -3.05, "neighbours_ang": "4 Se at 2.450", "bader_charge_e": 0.86}, {"element": "Se", "height_ang": -0.6, "neighbours_ang": "2 Zn at 2.337, 1 Zn at 2.453", "bader_charge_e": -0.77}, {"element": "Zn", "height_ang": 0.6, "neighbours_ang": "2 Se at 2.337, 1 Se at 2.389", "bader_charge_e": 0.83}, {"element": "Se", "height_ang": 2.99, "neighbours_ang": "1 Zn at 2.389, 3 Zn at 2.462", "bader_charge_e": -0.81}, {"element": "Zn", "height_ang": 3.83, "neighbours_ang": "1 Se at 2.428, 3 Se at 2.462", "bader_charge_e": 0.85}], "cell_ang": [[4.007, 0.0, 0.0], [2.003, 3.47, 0.0], [-1.002, 1.735, 23.217]], "atoms_ang": ["Zn 2.003 1.157 0.314", "Se 2.003 1.157 2.767", "Zn 4.007 2.313 3.583", "Se 4.007 2.313 6.042", "Zn 2.003 3.470 6.846", "Se 2.003 3.470 9.300", "Zn 3.005 1.735 10.502", "Se 3.005 1.735 12.891", "Zn 1.002 2.892 13.734", "Se 1.002 2.892 16.162", "Zn 3.005 4.048 16.992", "Se 3.005 4.048 19.435", "Zn 3.005 1.735 20.259", "Se 3.005 1.735 22.709"]}}, "energy_at_the_straight_path's_end_mJ_per_m2": {"r2SCAN": 20.0, "HSE06": 11.2, "PBEsol": 20.5, "LDA": 24.1}, "perfect_crystal_r2SCAN": {"space_group": "F-43m (216)", "unstrained_cell_to_which_the_indices_refer": {"a_ang": 5.667, "b_ang": 5.667, "c_ang": 5.667, "alpha": 90.0, "beta": 90.0, "gamma": 90.0}, "bulk_modulus_at_fixed_shape_and_sites_GPa": 65, "unstrained_gap_eV": 1.88, "atoms": [{"element": "Zn", "neighbours_ang": "4 Se at 2.454", "bader_charge_e": 0.85}, {"element": "Se", "neighbours_ang": "4 Zn at 2.454", "bader_charge_e": -0.8}]}, "run_times": ["r²SCAN relaxation of the perfect crystal, in the DFT code (2 atoms): 9 s on 8 vCPUs (AMD EPYC).", "a search of paths of slip on the learned potential PET-MAD (8 atoms): 20 s on 16 vCPUs (AMD EPYC).", "r²SCAN single points of the perfect crystal, in the DFT code (14 atoms): 545 s on 8 vCPUs (Intel Xeon).", "r²SCAN relaxations and single points along a slip, in the DFT code, 2 runs (14 atoms): 444 to 2,447 s each on 16 vCPUs (Intel Xeon).", "HSE06 single points on r²SCAN's structures, in the DFT code (14 atoms): 638 s on 16 vCPUs (Intel Xeon 6975P-C).", "PBEsol search for the perfect crystal's volume, in the DFT code (2 atoms): 4 s on 8 vCPUs (AMD EPYC).", "PBEsol single points on r²SCAN's structures, in the DFT code (14 atoms): 152 s on 16 vCPUs (Intel Xeon 6975P-C).", "LDA search for the perfect crystal's volume, in the DFT code (2 atoms): 4 s on 8 vCPUs (AMD EPYC).", "LDA single points on r²SCAN's structures, in the DFT code (14 atoms): 77 s on 16 vCPUs (AMD EPYC)."]}